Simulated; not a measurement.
{"formula": "Mg2AlSi", "space_group": "P2_1/m", "property": "orbital make-up of the electronic states", "method": {"name": "r²SCAN, with Löwdin's projections of the states", "program": "our DFT code", "known_error": "In our tests on 61 crystals, our DFT code and VASP agreed within 0.05 eV on a centre and 1 point on a share nine times in ten, but another choice of orbitals often changes a share by 10 to 60% of itself, and typically moves a centre by 0.1 eV, or by 0.3 for an early metal's d and 0.7 for a metal's p."}, "notes": ["Our DFT code projects the states on free atoms' orbitals, made orthogonal by Löwdin's method, and our own script averages over energy, so counts and shares are approximate.", "A shell's centre is the mean energy of the middle 80% of its filled states, over all its element's atoms, and its marks are the means around their 10% and 90% points. Its count includes its share of the bonds, so a formally empty shell has one too.", "Energies are from the Fermi level, and states are counted down to −17 eV. A shell may have gaps between its marks, so its centre is a mean and needn't be a level. Weight in a distant band can pull a mark far out, and the centre too.", "Densities of states are of both spins, and are converged to about 5%, except beside narrow peaks and in dips. Those at the Fermi level are averaged over about 0.1 eV, so beside a steep edge they take in its tail."], "caution": "Some of these results are doubtful; see the notes after them.", "structure": {"cell": {"a": 5.686, "b": 3.908, "c": 6.948, "beta": 100.29}, "sites": [["Mg", "2e", 0.1124, 0.25, 0.3772], ["Mg", "2e", 0.7182, 0.25, 0.9192], ["Al", "2e", 0.5929, 0.25, 0.3535], ["Si", "2e", 0.1988, 0.25, 0.7909]], "relaxed_in": "r²SCAN", "starting_structure": "a guess, made by putting other elements into a known structure and scaling its cell"}, "values": {"filled_shells": {"Al 3p": {"electrons_per_atom": 2.7, "centre_eV": -3.57, "lower_mark_eV": -8.4, "upper_mark_eV": -0.7}, "Si 3p": {"electrons_per_atom": 3.9, "centre_eV": -3.16, "lower_mark_eV": -6.0, "upper_mark_eV": -1.0}}, "states_at_the_fermi_level_per_eV_per_atom": 0.23, "mean_states_per_eV_per_atom_in_ranges_from_the_fermi_level": {"−1.5 to 0 eV": 0.3, "−0.3 to 0 eV": 0.22, "0 to 0.3 eV": 0.24, "0 to 1.5 eV": 0.35}, "shares_at_the_fermi_level_percent": {"Al 3p": 34, "Si 3p": 23, "the rest": 43}, "states_at_the_fermi_level_per_eV_per_atom_of_its_element": {"Al 3p": 0.32, "Si 3p": 0.21}}, "ground_state": {"method": "r²SCAN", "program": "our DFT code", "energy_above_hull_meV_per_atom": 143, "magnetic_order": "none"}, "notes_on_the_results": {"notes": ["Within 1.5 eV of the Fermi level the density of states, per eV and atom and averaged over about 0.1 eV, is highest (0.43) at −1.20 eV. Within 1.5 eV of the Fermi level it is lowest (0.22) at −0.30 eV.", "The rest of the states lies in shells that aren't named, such as most elements' outer s, or in no orbital, as between the atoms. At the Fermi level it is so large that the named shells are a poor description. Most metals' empty p shells aren't projected on, so their neighbours' counts and shares take in part of that weight.", "The remaining notes are on the crystal's structure and ground state.", "The crystal's relaxation moved far from the starting structure."]}, "run_times": {"this_property": ["Our DFT code, r²SCAN single point with density of states (8 atoms, 315 k-points, 2,040-point k-mesh for the density of states): 17 s on 16 vCPUs (AMD EPYC)."]}}